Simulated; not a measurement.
{"material": "Im-3m K(100) on Fm-3m MgO(100)", "family": "metals on semiconductors and insulators", "design": {"substrate": "MgO", "film": "K", "fit": 1}, "method": "One abrupt interface between two stoichiometric slabs in vacuum, at 0 K, with the film strained to the substrate. Indices are on the axes of each space group's standard setting. Each crystal was relaxed beforehand in r²SCAN+rVV10 in VASP. The learned potential PET-MAD ranked its faces and endings, and with D3 chose the arrangement, and but for magnetic metals and some other magnets set the film's thinning and inner displacements and each slab's far face, which DFT holds as they are. r²SCAN+rVV10 in our DFT code (PAW, 480 eV, dipole correction) relaxed up to 6 Å on each side of the interface, and the same atoms of each slab alone, for up to three pairs of endings. The values are those of the pair with the highest work of separation less the cost of its two cuts, which is the potential's less what the bare slabs gain in DFT. Band edges are those of the unstrained bulk crystals in HSE06, plus any spin–orbit shift from r²SCAN in VASP, lined up by the atoms' potentials in each slab's middle, and followed to the interface along any field there.", "check_against_measurements": {"summary": "The barriers were compared with published measurements on 249 pairs, whatever face was measured and with a pair's two barriers related by its measured gap, and were 0.45 eV off for electrons and 0.53 for holes (root mean square), with the largest misses on wide gaps. Their differences between two substrates under one metal beat predicting none, though for electrons only narrowly without the gaps of over 5 eV, but those between two metals on one substrate didn't: they were 0.44 eV off against 0.38, though 70% of those measured at 0.2 eV or more had the right sign. The works were compared with those of 62 pairs, mostly from liquid drops on ceramics or glass and then raised by 28% (the median by which the solid metals' calculated surface energies exceed their liquids' measured surface tensions), and were 0.76 J/m² too high on average, most of all on nitrides, SiC and diamond, and their differences were worse than predicting none (1.04 against 0.54 J/m²). The dipole is unchecked. Where two metals' barriers were calculated to differ by 0.65 eV or more, the measured difference was typically a third of that, so a ranking of metals is the calculation's, and may not hold in real contacts. The 25 electron barriers that were calculated at 0.6 eV or less, with 1.5 eV or more for holes, were 0.5 eV too low on average. About a fifth of the library was added after this comparison: most of its magnets, ordered alloys and semimetals, every crystal of over 24 atoms, and those with Pr, Nd or a noble gas. Eleven electron barriers with those metals, seven of them Cr's, were then 0.77 eV off, or 0.43 without Cr on BN, which was 2.2 eV too low. Three more were stopped unfinished.", "properties": {"electron barrier": {"bar": "missed, with an error in a change of substrate of 0.63 eV, against a bar of 0.40 and 1.31 for predicting no change", "least_change_taken_as_resolved": "0.65 eV"}, "hole barrier": {"bar": "missed, with an error in a change of substrate of 0.80 eV, against a bar of 0.40 and 1.71 for predicting no change", "least_change_taken_as_resolved": "0.8 eV"}}, "failed": {"a barrier's change between two metals on one substrate": "an error of 0.44 eV, against a bar of 0.40 and 0.38 for predicting no change", "work of separation": "an error in a change of 1.04 J/m², against a bar of 0.45 and 0.54 for predicting no change"}}, "known_limit": "Against measurements of liquid metals on crystals with a gap, this method's works of separation did worse than predicting no change. They are those of ideal, clean faces, and can be many times the measured ones, above all on diamond, SiC and nitrides. Our DFT code often warns that a k-mesh, which is shifted off Γ, lacks the crystal's symmetry. For 107 bulk crystals with that warning, the HSE06 gaps were within 0.1 eV of VASP's. Its effect on the slabs is untested.", "warnings": ["Nothing tests how far the two crystals would react in time, or whether this interface could be grown. Other faces, endings or oxygen contents can give very different values."], "substrate": {"formula": "MgO", "space_group": "Fm-3m", "lattice_lengths_A": [4.185, 4.185, 4.185], "face": "(100)", "cells_in_the_ending": 1, "outer_planes_before_relaxing": "MgO, MgO at 2.1 Å", "on_the_relaxed_bare_face": "each element's outermost atom lies at a depth of 0.0 Å for O and 0.0 Å for Mg", "hse06_gap_eV": 6.69, "r2scan_rvv10_gap_without_spin_orbit_coupling_eV": 5.78, "spin_orbit_coupling_included": false, "bare_ionisation_energy_eV": 6.3, "bare_electron_affinity_eV": -0.39}, "film": {"formula": "K", "space_group": "Im-3m", "lattice_lengths_A": [5.304, 5.304, 5.304], "face": "(100)", "cells_in_the_ending": 1, "outer_planes_before_relaxing": "K, K at 2.7 Å", "note": "The lattice lengths are the unstrained crystal's, and the bare levels the strained film's.", "bare_work_function_eV": 2.2}, "fit": "4 cells of K(100) on 13 of MgO(100), with [010] along [015], in 113.8 Å² and 254 atoms; the film is strained by +0.6% and +0.6% in the plane and −0.1% along its normal", "values": {"electron_barrier_eV": 2.22, "hole_barrier_eV": 4.48, "work_of_separation_J_per_m2": 0.2, "shortest_distance_across_A": 3.11, "interface_dipole_eV": 0.38}, "standard_errors": {}, "definitions": {"electron_barrier_eV": "The substrate's conduction edge less the Fermi level.", "hole_barrier_eV": "The Fermi level less the substrate's valence edge.", "work_of_separation_J_per_m2": "The energy to part the interface into two relaxed slabs, with the film still strained.", "shortest_distance_across_A": "The shortest distance between an atom of the substrate and one of the film.", "interface_dipole_eV": "How far joining raises the film's levels against the substrate's, from where a common vacuum level puts them."}, "search": ["the learned potential PET-MAD, with D3's dispersion, relaxed 32 placings, and has a work of separation of 0.13 J/m² for this one", "MgO ends, before relaxing and in one cell of its face, in MgO, MgO at 2.1 Å"], "other_endings": [], "bonding": "shortest distance across 3.11 Å (K–O, the film's atom first); contacts within 1.17 times their covalent radii and 0.7 Å of both atoms' shortest: K–O 2.6 per nm² at 3.11–3.13 Å, K–Mg 7.0 per nm² at 3.55–3.81 Å", "structure": {"cell_A": [[-8.877, -5.918, 0.0], [5.918, -8.877, 0.0], [0.0, 0.0, 44.8]], "symbols": "Mg O Mg O Mg O Mg O Mg O Mg O Mg O Mg O Mg O Mg O Mg O Mg O Mg O Mg O Mg O Mg O Mg O Mg O Mg O Mg O Mg O Mg O Mg O Mg O Mg O Mg O Mg O Mg O Mg O Mg O Mg O Mg O Mg O Mg O Mg O Mg O Mg O Mg O Mg O Mg O Mg O Mg O Mg O Mg O Mg O Mg O Mg O Mg O Mg O Mg O Mg O Mg O Mg O Mg O Mg O Mg O Mg O Mg O Mg O Mg O Mg O Mg O Mg O Mg O Mg O Mg O Mg O Mg O Mg O Mg O Mg O Mg O Mg O Mg O Mg O Mg O Mg O Mg O Mg O Mg O Mg O Mg O Mg O Mg O Mg O Mg O Mg O Mg O Mg O Mg O Mg O Mg O Mg O Mg O Mg O Mg O Mg O Mg O Mg O Mg O Mg O Mg O Mg O Mg O Mg O Mg O Mg O Mg O Mg O Mg O Mg O Mg O Mg O Mg O Mg O Mg O Mg O K K K K K K K K K K K K K K K K K K K K", "substrate_atoms": 234, "positions_from_the_learned_potential_A": [[-5.92, -8.88, 7.23], [-4.44, -7.4, 7.22], [-4.44, -7.4, 9.32], [-5.92, -8.88, 9.34], [-2.96, -5.92, 11.41], [-4.44, -7.4, 11.43], [-4.44, -7.4, 13.51], [-5.92, -5.92, 13.51], [-5.92, -8.88, 15.61], [-4.44, -7.4, 15.61], [-4.44, -7.4, 17.7], [-2.96, -8.88, 17.7], [-5.92, -8.88, 19.79], [-4.44, -7.4, 19.8], [-4.44, -7.4, 21.88], [-5.91, -8.88, 21.89], [-5.91, -8.87, 23.98], [-4.43, -7.39, 24.06], [-5.92, -5.92, 7.23], [-4.44, -4.44, 7.22], [-4.44, -4.44, 9.32], [-5.92, -5.92, 9.34], [-2.96, -2.96, 11.41], [-4.44, -4.44, 11.43], [-4.44, -4.44, 13.51], [0.0, -11.84, 13.51], [-5.92, -5.92, 15.61], [-4.44, -4.44, 15.61], [-4.44, -4.44, 17.7], [-2.96, -5.92, 17.7], [-5.92, -5.92, 19.79], [-4.44, -4.44, 19.79], [-4.43, -4.44, 21.88], [-5.91, -5.92, 21.89], [-5.92, -5.91, 23.98], [-4.43, -4.45, 24.01], [-2.96, -11.84, 7.23], [-1.48, -10.36, 7.22], [-1.48, -10.36, 9.32], [-2.96, -11.84, 9.34], [-0.0, -8.88, 11.41], [-1.48, -10.36, 11.43], [-1.48, -10.36, 13.51], [-2.96, -8.88, 13.51], [-2.96, -11.84, 15.61], [-1.48, -10.36, 15.61], [-1.48, -10.36, 17.7], [-0.0, -11.84, 17.7], [-2.96, -11.84, 19.79], [-1.48, -10.36, 19.8], [-1.48, -10.36, 21.88], [-2.96, -11.84, 21.89], [-2.96, -11.84, 23.98], [-1.47, -10.37, 24.06], [-2.96, -8.88, 7.23], [-1.48, -7.4, 7.22], [-1.48, -7.4, 9.32], [-2.96, -8.88, 9.34], [-0.0, -5.92, 11.41], [-1.48, -7.4, 11.43], [-1.48, -7.4, 13.51], [-2.96, -5.92, 13.51], [-2.96, -8.88, 15.61], [-1.48, -7.4, 15.61], [-1.48, -7.4, 17.7], [-0.0, -8.88, 17.7], [-2.96, -8.88, 19.79], [-1.48, -7.4, 19.8], [-1.48, -7.4, 21.88], [-2.96, -8.88, 21.89], [-2.95, -8.88, 23.98], [-1.48, -7.4, 24.01], [-2.96, -5.92, 7.23], [-1.48, -4.44, 7.22], [-1.48, -4.44, 9.32], [-2.96, -5.92, 9.34], [-0.0, -2.96, 11.41], [-1.48, -4.44, 11.43], [-1.48, -4.44, 13.51], [-2.96, -2.96, 13.51], [-2.96, -5.92, 15.61], [-1.48, -4.44, 15.61], [-1.48, -4.44, 17.7], [-0.0, -5.92, 17.7], [-2.96, -5.92, 19.79], [-1.48, -4.44, 19.79], [-1.48, -4.44, 21.88], [-2.96, -5.92, 21.88], [-2.94, -5.9, 23.95], [-1.47, -4.44, 24.01], [-2.96, -2.96, 7.23], [-1.48, -1.48, 7.22], [-1.48, -1.48, 9.32], [-2.96, -2.96, 9.34], [5.92, -8.88, 11.41], [-1.48, -1.48, 11.43], [-1.48, -1.48, 13.51], [2.96, -8.88, 13.51], [-2.96, -2.96, 15.61], [-1.48, -1.48, 15.61], [-1.48, -1.48, 17.7], [-0.0, -2.96, 17.7], [-2.96, -2.96, 19.79], [-1.48, -1.48, 19.79], [-1.48, -1.48, 21.88], [-2.96, -2.96, 21.89], [-2.96, -2.96, 23.99], [-1.48, -1.47, 24.01], [-0.0, -11.84, 7.23], [1.48, -10.36, 7.22], [1.48, -10.36, 9.32], [-0.0, -11.84, 9.34], [2.96, -8.88, 11.41], [1.48, -10.36, 11.43], [1.48, -10.36, 13.51], [-0.0, -8.88, 13.51], [-0.0, -11.84, 15.61], [1.48, -10.36, 15.61], [1.48, -10.36, 17.7], [-2.96, -2.96, 17.7], [0.0, -11.84, 19.79], [1.48, -10.36, 19.79], [1.48, -10.36, 21.88], [-0.0, -11.84, 21.88], [0.02, -11.85, 23.95], [1.48, -10.36, 24.0], [-0.0, -8.88, 7.23], [1.48, -7.4, 7.22], [1.48, -7.4, 9.32], [-0.0, -8.88, 9.34], [2.96, -5.92, 11.41], [1.48, -7.4, 11.43], [1.48, -7.4, 13.51], [-0.0, -5.92, 13.51], [-0.0, -8.88, 15.61], [1.48, -7.4, 15.61], [1.48, -7.4, 17.7], [2.96, -8.88, 17.7], [0.0, -8.88, 19.79], [1.48, -7.4, 19.8], [1.48, -7.4, 21.88], [-0.0, -8.88, 21.89], [0.01, -8.87, 23.98], [1.49, -7.4, 24.01], [-0.0, -5.92, 7.23], [1.48, -4.44, 7.22], [1.48, -4.44, 9.32], [-0.0, -5.92, 9.34], [-5.92, -8.88, 11.41], [1.48, -4.44, 11.43], [1.48, -4.44, 13.51], [-0.0, -2.96, 13.51], [-0.0, -5.92, 15.61], [1.48, -4.44, 15.61], [1.48, -4.44, 17.7], [2.96, -5.92, 17.7], [0.0, -5.92, 19.79], [1.48, -4.44, 19.8], [1.48, -4.44, 21.88], [0.01, -5.92, 21.89], [-0.0, -5.93, 23.98], [1.47, -4.43, 24.06], [-0.0, -2.96, 7.23], [-7.4, -7.4, 7.22], [-7.4, -7.4, 9.32], [-0.0, -2.96, 9.34], [-5.92, -5.92, 11.41], [-7.4, -7.4, 11.43], [-7.4, -7.4, 13.51], [-0.0, -0.0, 13.51], [-0.0, -2.96, 15.61], [-7.4, -7.4, 15.61], [-7.4, -7.4, 17.7], [-5.92, -8.88, 17.7], [0.0, -2.96, 19.79], [-7.4, -7.4, 19.8], [-7.39, -7.4, 21.88], [0.0, -2.96, 21.88], [-0.01, -2.95, 23.95], [-7.39, -7.4, 24.01], [5.92, -8.88, 7.23], [-1.48, -13.32, 7.22], [-1.48, -13.32, 9.32], [5.92, -8.88, 9.34], [-0.0, -11.84, 11.41], [-1.48, -13.32, 11.43], [-1.48, -13.32, 13.51], [-2.96, -11.84, 13.51], [0.0, 0.0, 15.61], [-1.48, -13.32, 15.61], [-1.48, -13.32, 17.7], [-5.92, -5.92, 17.7], [-8.88, -5.92, 19.79], [-1.48, -13.32, 19.8], [-1.48, -13.32, 21.88], [-2.96, -14.79, 21.89], [-8.87, -5.93, 23.98], [-1.48, -13.31, 24.01], [2.96, -8.88, 7.23], [4.44, -7.4, 7.22], [4.44, -7.4, 9.32], [2.96, -8.88, 9.34], [-2.96, -11.84, 11.41], [4.44, -7.4, 11.43], [4.44, -7.4, 13.51], [2.96, -5.92, 13.51], [2.96, -8.88, 15.61], [4.44, -7.4, 15.61], [4.44, -7.4, 17.7], [5.92, -8.88, 17.7], [2.96, -8.88, 19.79], [4.44, -7.4, 19.8], [4.44, -7.4, 21.88], [2.96, -8.88, 21.88], [2.95, -8.9, 23.95], [4.43, -7.41, 24.06], [2.96, -5.92, 7.23], [-4.44, -10.36, 7.22], [-4.44, -10.36, 9.32], [2.96, -5.92, 9.34], [-2.96, -8.88, 11.41], [-4.44, -10.36, 11.43], [-4.44, -10.36, 13.51], [-5.92, -8.88, 13.51], [2.96, -5.92, 15.61], [-4.44, -10.36, 15.61], [-4.44, -10.36, 17.7], [-2.96, -11.84, 17.7], [2.96, -5.92, 19.79], [-4.44, -10.36, 19.8], [-4.44, -10.36, 21.89], [2.96, -5.92, 21.89], [2.96, -5.91, 23.98], [-4.43, -10.36, 24.0], [-0.79, -11.13, 37.58], [-4.49, -10.4, 34.94], [-0.79, -11.13, 32.29], [-4.48, -10.38, 30.11], [-1.21, -10.88, 27.23], [3.65, -8.17, 37.58], [-0.05, -7.44, 34.94], [3.65, -8.17, 32.29], [-0.05, -7.43, 29.71], [3.91, -7.74, 27.25], [-3.75, -6.69, 37.58], [-7.45, -5.96, 34.94], [-3.75, -6.69, 32.29], [-7.43, -5.95, 29.71], [-3.97, -7.11, 27.22], [0.69, -3.73, 37.58], [-3.01, -3.0, 34.94], [0.69, -3.73, 32.29], [-3.0, -2.99, 29.43], [1.15, -3.97, 27.23]], "relaxed_positions_A": [[-5.92, -8.88, 7.23], [-4.44, -7.4, 7.22], [-4.44, -7.4, 9.32], [-5.92, -8.88, 9.34], [-2.96, -5.92, 11.41], [-4.44, -7.4, 11.43], [-4.44, -7.4, 13.51], [-5.92, -5.92, 13.51], [-5.92, -8.88, 15.61], [-4.44, -7.4, 15.61], [-4.44, -7.4, 17.7], [-2.96, -8.88, 17.7], [-5.92, -8.88, 19.8], [-4.44, -7.4, 19.8], [-4.44, -7.4, 21.91], [-5.92, -8.88, 21.9], [-5.91, -8.87, 24.0], [-4.43, -7.39, 24.08], [-5.92, -5.92, 7.23], [-4.44, -4.44, 7.22], [-4.44, -4.44, 9.32], [-5.92, -5.92, 9.34], [-2.96, -2.96, 11.41], [-4.44, -4.44, 11.43], [-4.44, -4.44, 13.51], [0.0, -11.84, 13.51], [-5.92, -5.92, 15.61], [-4.44, -4.44, 15.61], [-4.44, -4.44, 17.7], [-2.96, -5.92, 17.7], [-5.92, -5.92, 19.8], [-4.44, -4.44, 19.8], [-4.44, -4.44, 21.9], [-5.91, -5.92, 21.9], [-5.93, -5.91, 24.0], [-4.43, -4.44, 24.0], [-2.96, -11.84, 7.23], [-1.48, -10.36, 7.22], [-1.48, -10.36, 9.32], [-2.96, -11.84, 9.34], [-0.0, -8.88, 11.41], [-1.48, -10.36, 11.43], [-1.48, -10.36, 13.51], [-2.96, -8.88, 13.51], [-2.96, -11.84, 15.61], [-1.48, -10.36, 15.61], [-1.48, -10.36, 17.7], [0.0, -11.84, 17.7], [-2.96, -11.84, 19.8], [-1.48, -10.36, 19.8], [-1.48, -10.36, 21.91], [-2.96, -11.84, 21.9], [-2.97, -11.84, 24.0], [-1.47, -10.37, 24.08], [-2.96, -8.88, 7.23], [-1.48, -7.4, 7.22], [-1.48, -7.4, 9.32], [-2.96, -8.88, 9.34], [-0.0, -5.92, 11.41], [-1.48, -7.4, 11.43], [-1.48, -7.4, 13.51], [-2.96, -5.92, 13.51], [-2.96, -8.88, 15.61], [-1.48, -7.4, 15.61], [-1.48, -7.4, 17.7], [0.0, -8.88, 17.7], [-2.96, -8.88, 19.8], [-1.48, -7.4, 19.8], [-1.48, -7.4, 21.9], [-2.96, -8.88, 21.9], [-2.95, -8.89, 24.0], [-1.48, -7.4, 24.0], [-2.96, -5.92, 7.23], [-1.48, -4.44, 7.22], [-1.48, -4.44, 9.32], [-2.96, -5.92, 9.34], [-0.0, -2.96, 11.41], [-1.48, -4.44, 11.43], [-1.48, -4.44, 13.51], [-2.96, -2.96, 13.51], [-2.96, -5.92, 15.61], [-1.48, -4.44, 15.61], [-1.48, -4.44, 17.7], [0.0, -5.92, 17.7], [-2.96, -5.92, 19.8], [-1.48, -4.44, 19.8], [-1.48, -4.44, 21.9], [-2.96, -5.92, 21.89], [-2.94, -5.9, 23.96], [-1.47, -4.43, 24.0], [-2.96, -2.96, 7.23], [-1.48, -1.48, 7.22], [-1.48, -1.48, 9.32], [-2.96, -2.96, 9.34], [5.92, -8.88, 11.41], [-1.48, -1.48, 11.43], [-1.48, -1.48, 13.51], [2.96, -8.88, 13.51], [-2.96, -2.96, 15.61], [-1.48, -1.48, 15.61], [-1.48, -1.48, 17.7], [0.0, -2.96, 17.7], [-2.96, -2.96, 19.8], [-1.48, -1.48, 19.8], [-1.48, -1.48, 21.9], [-2.96, -2.96, 21.89], [-2.96, -2.96, 24.0], [-1.48, -1.48, 24.0], [-0.0, -11.84, 7.23], [1.48, -10.36, 7.22], [1.48, -10.36, 9.32], [-0.0, -11.84, 9.34], [2.96, -8.88, 11.41], [1.48, -10.36, 11.43], [1.48, -10.36, 13.51], [0.0, -8.88, 13.51], [0.0, -11.84, 15.61], [1.48, -10.36, 15.61], [1.48, -10.36, 17.7], [-2.96, -2.96, 17.7], [-0.0, -11.84, 19.8], [1.48, -10.36, 19.8], [1.48, -10.36, 21.9], [-0.0, -11.84, 21.89], [0.02, -11.85, 23.96], [1.48, -10.36, 24.0], [-0.0, -8.88, 7.23], [1.48, -7.4, 7.22], [1.48, -7.4, 9.32], [-0.0, -8.88, 9.34], [2.96, -5.92, 11.41], [1.48, -7.4, 11.43], [1.48, -7.4, 13.51], [0.0, -5.92, 13.51], [0.0, -8.88, 15.61], [1.48, -7.4, 15.61], [1.48, -7.4, 17.7], [2.96, -8.88, 17.7], [-0.0, -8.88, 19.8], [1.48, -7.4, 19.8], [1.48, -7.4, 21.9], [-0.0, -8.88, 21.9], [0.01, -8.87, 24.0], [1.49, -7.4, 24.01], [-0.0, -5.92, 7.23], [1.48, -4.44, 7.22], [1.48, -4.44, 9.32], [-0.0, -5.92, 9.34], [-5.92, -8.88, 11.41], [1.48, -4.44, 11.43], [1.48, -4.44, 13.51], [0.0, -2.96, 13.51], [0.0, -5.92, 15.61], [1.48, -4.44, 15.61], [1.48, -4.44, 17.7], [2.96, -5.92, 17.7], [0.0, -5.92, 19.8], [1.48, -4.44, 19.8], [1.48, -4.44, 21.91], [0.0, -5.91, 21.9], [-0.01, -5.93, 24.0], [1.47, -4.43, 24.08], [-0.0, -2.96, 7.23], [-7.4, -7.4, 7.22], [-7.4, -7.4, 9.32], [-0.0, -2.96, 9.34], [-5.92, -5.92, 11.41], [-7.4, -7.4, 11.43], [-7.4, -7.4, 13.51], [0.0, 0.0, 13.51], [0.0, -2.96, 15.61], [-7.4, -7.4, 15.61], [-7.4, -7.4, 17.7], [-5.92, -8.88, 17.7], [0.0, -2.96, 19.8], [-7.4, -7.4, 19.8], [-7.39, -7.4, 21.9], [0.0, -2.96, 21.89], [-0.02, -2.94, 23.96], [-7.4, -7.4, 24.0], [5.92, -8.88, 7.23], [-1.48, -13.32, 7.22], [-1.48, -13.32, 9.32], [5.92, -8.88, 9.34], [-0.0, -11.84, 11.41], [-1.48, -13.32, 11.43], [-1.48, -13.32, 13.51], [-2.96, -11.84, 13.51], [0.0, 0.0, 15.61], [-1.48, -13.32, 15.61], [-1.48, -13.32, 17.7], [-5.92, -5.92, 17.7], [-8.88, -5.92, 19.8], [-1.48, -13.32, 19.8], [-1.48, -13.32, 21.9], [-2.96, -14.79, 21.9], [-8.87, -5.93, 24.0], [-1.48, -13.31, 24.01], [2.96, -8.88, 7.23], [4.44, -7.4, 7.22], [4.44, -7.4, 9.32], [2.96, -8.88, 9.34], [-2.96, -11.84, 11.41], [4.44, -7.4, 11.43], [4.44, -7.4, 13.51], [2.96, -5.92, 13.51], [2.96, -8.88, 15.61], [4.44, -7.4, 15.61], [4.44, -7.4, 17.7], [5.92, -8.88, 17.7], [2.96, -8.88, 19.8], [4.44, -7.4, 19.8], [4.44, -7.4, 21.91], [2.96, -8.87, 21.89], [2.94, -8.9, 23.95], [4.43, -7.41, 24.08], [2.96, -5.92, 7.23], [-4.44, -10.36, 7.22], [-4.44, -10.36, 9.32], [2.96, -5.92, 9.34], [-2.96, -8.88, 11.41], [-4.44, -10.36, 11.43], [-4.44, -10.36, 13.51], [-5.92, -8.88, 13.51], [2.96, -5.92, 15.61], [-4.44, -10.36, 15.61], [-4.44, -10.36, 17.7], [-2.96, -11.84, 17.7], [2.96, -5.92, 19.8], [-4.44, -10.36, 19.8], [-4.44, -10.36, 21.91], [2.96, -5.92, 21.9], [2.96, -5.91, 24.0], [-4.44, -10.36, 23.99], [-0.78, -11.13, 37.81], [-4.48, -10.39, 35.17], [-0.78, -11.13, 32.52], [-4.48, -10.38, 30.08], [-1.16, -10.84, 27.15], [3.66, -8.17, 37.81], [-0.04, -7.43, 35.17], [3.66, -8.17, 32.52], [-0.04, -7.43, 29.76], [3.95, -7.78, 27.17], [-3.74, -6.69, 37.81], [-7.44, -5.95, 35.17], [-3.74, -6.69, 32.52], [-7.43, -5.95, 29.77], [-4.01, -7.07, 27.15], [0.7, -3.73, 37.81], [-3.0, -2.99, 35.17], [0.7, -3.73, 32.52], [-3.0, -2.99, 29.46], [1.1, -4.0, 27.15]], "largest_force_eV_per_A": 0.048}, "run_times": ["structure search with the learned potential PET-MAD and D3 (254 atoms): 283 s on 16 vCPUs (AMD EPYC).", "r²SCAN+rVV10 potentials and edges of a bulk crystal in our DFT code (2 atoms): 6 s on 16 vCPUs (Intel Xeon).", "HSE06 band edges of a bulk crystal in our DFT code (2 atoms): 4 s on 16 vCPUs (AMD EPYC).", "r²SCAN+rVV10 relaxation of a slab in our DFT code (254 atoms): 2,932 s on 16 vCPUs (AMD EPYC).", "r²SCAN+rVV10 single point of a slab in our DFT code (254 atoms): 1,813 s on 60 vCPUs (Intel Xeon).", "r²SCAN+rVV10 relaxation of a slab in our DFT code (234 atoms): 191 s on 16 vCPUs (Intel Xeon).", "r²SCAN+rVV10 single point of a slab in our DFT code (234 atoms): 159 s on 16 vCPUs (AMD EPYC).", "r²SCAN+rVV10 relaxation of a slab in our DFT code (20 atoms): 29 s on 16 vCPUs (AMD EPYC).", "r²SCAN+rVV10 single point of a slab in our DFT code (20 atoms): 58 s on 16 vCPUs (AMD EPYC)."]}